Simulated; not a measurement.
{"formula": "Ac2ZnRhO6", "space_group": "P2_1/c", "property": "magnetic ground state among collinear orders", "method": {"name": "r²SCAN", "program": "dft", "known_error": "On insulators without a U in our tests, it told rightly whether a magnet has a net moment or is an antiferromagnet in 124 of 135, missed measured ordered moments by 0.4 μB on average, and gave an order to 9 of 22 that really have none."}, "notes": ["The moments are spins alone, and a site's is that within a sphere whose radius is about 0.4 of its atom's shortest bond. That holds only a third to three quarters of a 4d or 5d ion's spin.", "A label such as O2 counts that element's sites, in the structure's order.", "The values with spin–orbit coupling rest on a further run, with no atom moved and the spins started along c. All the others leave it out.", "The magnetic orders were compared without spin–orbit coupling, which is strong on Rh, and can change which is lowest."], "caution": "Some of these results are doubtful; see the notes after them.", "structure": {"cell": {"a": 5.682, "b": 5.62, "c": 9.913, "beta": 125.01}, "sites": [["Zn", "2a", 0, 0, 0], ["Rh", "2d", 0.5, 0, 0.5], ["Ac", "4e", 0.2521, 0.0242, 0.7494], ["O", "4e", 0.1904, 0.0048, 0.2515], ["O", "4e", 0.263, 0.7178, 0.0331], ["O", "4e", 0.3169, 0.2269, 0.034]], "relaxed_in": "r²SCAN", "starting_structure": "a guess, made by putting other elements into another crystal's structure, and relaxing or resizing it with learned potentials"}, "values": {"magnetic_order": "antiferromagnetic", "kind_of_order_is_decided_in_this_method": false, "net_moment_μB_per_formula_unit": 0.0, "site_moments_μB": {"Rh": [0.52, -0.52], "O2": [0.08, -0.08], "O3": [0.06, -0.06]}, "with_spin_orbit": {"sizes_of_spin_moments_μB": {"Rh": 0.51}}, "without_it_on_the_same_k_points": {"sizes_of_spin_moments_μB": {"Rh": 0.52}}, "list_of_orders": [{"order": "parallel spins", "energy_meV_per_magnetic_atom": 0}, {"order": "the ground state's order (spins opposed in all of the Rh–Rh pairs at 5.63 Å and 2/5 at 5.69 Å)", "energy_meV_per_magnetic_atom": 0.5}, {"order": "spins opposed in none of the Rh–Rh pairs at 5.63 Å and 2/5 at 5.69 Å", "energy_meV_per_magnetic_atom": 0.8}, {"order": "spins opposed in none of the Rh–Rh pairs at 5.63 Å and 4/5 at 5.69 Å", "energy_meV_per_magnetic_atom": 1.2}]}, "ground_state": {"method": "r²SCAN", "program": "dft", "energy_above_hull_meV_per_atom": 0}, "notes_on_the_results": {"notes": ["By their coarse meshes of k-points, the list's energies can be several meV off.", "The magnetic order is undecided, since the lowest states are too close to rank with confidence. One of them has a net moment of 1.0 μB per formula unit, and the values are for another. Spins are opposed in all of the Rh–Rh pairs at 5.62 Å and in 2/5 at 5.69 Å. The spins form (010) layers 2.8 Å apart, two up and two down.", "This is the lowest state found from nine collinear starts. The list's distances and energies, per Rh, are from rougher runs with fewer k-points, on the structure relaxed from parallel spins. With the two compared states relaxed and with the full k-points, this state lies 0.5 meV per Rh below parallel spins. The list leaves out further states, from +2.5 up.", "The ground state's band edges weren't searched for again with spin–orbit coupling, so its gap with that may be too wide.", "Without a U, the gap in r²SCAN of a compound with moments on an open d shell can be several times too narrow."]}}